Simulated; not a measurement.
{"formula": "Cs2KGdAt6", "space_group": "Fm-3m", "property": "orbital make-up of the electronic states", "method": {"name": "r²SCAN+rVV10, with Löwdin's projections of the states", "program": "our DFT code", "known_error": "In our tests on 61 crystals, our DFT code and VASP agreed within 0.05 eV on a centre and 1 point on a share nine times in ten, but another choice of orbitals often changes a share by 10 to 60% of itself, and typically moves a centre by 0.1 eV, or by 0.3 for an early metal's d and 0.7 for a metal's p."}, "notes": ["Our DFT code projects the states on free atoms' orbitals, made orthogonal by Löwdin's method, and our own script averages over energy, so counts and shares are approximate.", "A shell's centre is the mean energy of the middle 80% of its filled states, over all its element's atoms, and its marks are the means around their 10% and 90% points. Its count includes its share of the bonds, so a formally empty shell has one too.", "r²SCAN puts Gd's filled 4f states about 3 eV too high, and its empty ones too low.", "Energies are from the valence-band top, and states are counted down to −12 eV, or −17 for Cs 5p, K 3p, Gd 5d and At 6p. A shell may have gaps between its marks, so its centre is a mean and needn't be a level. Weight in a distant band can pull a mark far out, and the centre too.", "The shares of the highest filled and the lowest empty state are means over any states that are degenerate with them. Those within 0.3 eV can differ, since a flatter band nearby can outweigh that state.", "The rest of the states lies in shells that aren't named, such as most elements' outer s, or in no orbital, as between the atoms. Most metals' empty p shells aren't projected on, so their neighbours' counts and shares take in part of that weight.", "The empty d shell of Cs isn't projected on, so the other atoms' shares take in part of that weight.", "The d shell of Gd is wide enough to take in part of the neighbours' states, so its weight in the filled states can be too high.", "These states are calculated without spin–orbit coupling, which would split At 6p, Cs 5p and Gd 4f.", "The remaining notes are on the crystal's structure and ground state.", "Nearly all the compounds of At from which the hull is built are copies of like elements' compounds, so a missing competing phase is likelier than usual.", "Spin–orbit coupling, left out unless a result names it, is strong in At. In our r²SCAN tests it raised four astatides' formation energies by 0.2 eV per At atom, lowered KAtF₄'s by as much, and narrowed the astatides' gaps by up to 0.9 eV.", "The gap in r²SCAN+rVV10 is typically 20 to 30% too narrow, by our tests.", "With spin–orbit coupling a gap in r²SCAN+rVV10 is usually too narrow, so it needn't be nearer the real one than the gap without.", "r²SCAN+rVV10 can choose the wrong magnetic order, or give one to a crystal that really has none."], "caution": "The crystal's structure or ground state is in some doubt; see the notes after the results.", "values": {"filled_shells": {"Cs 5p": {"electrons_per_atom": 6.0, "centre_eV": -8.08, "lower_mark_eV": -8.1, "upper_mark_eV": -8.0}, "K 3p": {"electrons_per_atom": 6.0, "centre_eV": -12.98, "lower_mark_eV": -13.7, "upper_mark_eV": -12.9}, "Gd 5d": {"electrons_per_atom": 1.8, "centre_eV": -2.06, "lower_mark_eV": -9.7, "upper_mark_eV": -1.3}, "Gd 4f": {"electrons_per_atom": 7.1, "centre_eV": -4.66, "lower_mark_eV": -4.7, "upper_mark_eV": -4.6}, "At 6p": {"electrons_per_atom": 5.5, "centre_eV": -1.12, "lower_mark_eV": -2.0, "upper_mark_eV": -0.3}}, "shares_within_0.3_eV_of_the_valence_band_top_percent": {"At 6p": 99, "the rest": 1}, "shares_within_0.3_eV_of_the_conduction_band_bottom_percent": {"Gd 4f": 98, "At 6p": 1, "the rest": 1}, "shares_of_the_highest_filled_state_percent": {"At 6p": 100}, "shares_of_the_lowest_empty_state_percent": {"Gd 4f": 99, "the rest": 1}, "other_spins_edge_below_the_valence_band_top_eV": 0.01, "other_spins_edge_above_the_conduction_band_bottom_eV": 0.7, "top_and_bottom_have_opposite_spins": true}, "structure": {"cell": {"a": 12.874}, "sites": [["Cs", "8c", 0.25, 0.25, 0.25], ["K", "4a", 0, 0, 0], ["Gd", "4b", 0.5, 0.5, 0.5], ["At", "24e", 0.259, 0, 0]], "relaxed_in": "r²SCAN+rVV10", "starting_structure": "a guess, made by putting other elements into another crystal's structure, with its cell estimated from like compounds, by learned potentials and a fit to DFT's volumes"}, "ground_state": {"method": "r²SCAN+rVV10", "program": "our DFT code", "energy_above_hull_meV_per_atom": 59, "magnetic_order": "ferromagnetic", "kind_of_order_is_decided_in_this_method": false}, "notes_on_the_results": {"notes": ["The highest energy at which Cs 5p holds most of the states is −8.03 eV, and the next band begins 3.30 eV above that. The highest energy at which K 3p holds most of the states is −12.88 eV, and the next band begins 4.75 eV above that.", "The remaining notes are on the crystal's structure and ground state.", "The magnetic order is undecided, since the lowest states are too close to rank with confidence. The spins lie 9.1 Å or more apart and hardly couple, so they would be paramagnetic at all but the lowest temperatures."]}, "run_times": {"this_property": ["Our DFT code, r²SCAN+rVV10 single point with density of states (10 atoms, 4×4×4 k-mesh, 8×8×8 k-mesh for the density of states, spin-polarised): 1.9 min on 16 vCPUs (Intel Xeon)."]}}